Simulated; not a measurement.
{"formula": "MoO(P2O7)", "space_group": "C2/m", "property": "effective masses", "method": {"name": "r²SCAN+rVV10 without spin–orbit coupling or phonons, as the bare bands' conductivity masses, averaged over each edge's carriers at 300 K", "program": "The DFT code and BoltzTraP2 26.3.1", "known_error": "We have no test on bands as narrow as its holes', whose masses depend strongly on the functional, and whose real carriers often hop as small polarons, while in our tests the electrons' masses of 12 semiconductors were 8% off HSE06's."}, "notes": ["The layers lie in the bc plane.", "A carrier's mass is the harmonic mean over directions.", "The distance to the next band is the least at one k-point, among the states within 0.1 eV of the edge.", "Values are capped at 50 mₑ. A heavier mass is only rough, and the interpolation's noise can make it far too light.", "Coordinates of k are in the reciprocal axes of the conventional cell.", "The remaining notes are on the crystal's structure and ground state.", "The gap in r²SCAN+rVV10 is typically 20 to 30% too narrow, by our tests."], "values": {"electron_mass_mₑ": 1.3, "electron_masses_by_direction_mₑ": {"along b": 0.46, "at 19° from c": 8.0, "at 19° from the normal to the bc plane": 34}, "electron_mass_within_layers_mₑ": 0.88, "electron_density_of_states_mass_mₑ": 3.5, "effective_density_of_conduction_states_at_300_K_per_cm3": 1.6e+20, "conduction_bottom_at": "zone-boundary point k = (1, 0, 0)", "distance_to_the_next_conduction_band_eV": 0.0, "hole_mass_mₑ": 7.7, "hole_masses_by_direction_mₑ": {"along b": 2.6, "at 26° from [10−1]": "over 50", "at 16° from [101]": "over 50"}, "hole_mass_within_layers_mₑ": 5.2, "hole_density_of_states_mass_mₑ": 12, "effective_density_of_valence_states_at_300_K_per_cm3": 9.8e+20, "valence_top_at": "zone-boundary point k = (1, 0, 0)", "distance_to_the_next_valence_band_eV": 0.26}, "structure": {"cell": {"a": 15.203, "b": 5.151, "c": 6.902, "beta": 102.74}, "sites": [["Mo", "4i", 0.0976, 0, 0.2933], ["P", "4i", 0.3371, 0, 0.9534], ["P", "4i", 0.3421, 0, 0.3881], ["O", "4i", 0.0144, 0, 0.7583], ["O", "4i", 0.2392, 0, 0.8815], ["O", "4i", 0.2428, 0, 0.3633], ["O", "4i", 0.3747, 0, 0.1876], ["O", "8j", 0.1106, 0.2649, 0.1085], ["O", "8j", 0.1111, 0.2623, 0.5003]], "relaxed_in": "r²SCAN+rVV10", "starting_structure": "a guess, made by putting other elements into another crystal's structure, and relaxing or resizing it with learned potentials"}, "ground_state": {"method": "r²SCAN+rVV10", "program": "dft", "energy_above_hull_meV_per_atom": 0, "magnetic_order": "none"}, "notes_on_the_results": {"notes": ["Holes, whose edge lies at the zone-boundary point k = (1, 0, 0): 2.63 mₑ along b, 180 at 26° from [10−1] and 650 at 16° from [101], with a harmonic mean of 7.74. Within the layers the mass runs from 2.63 mₑ along b to 220 along c, with a harmonic mean of 5.19, or 5.00 with the heavier counted as 50. Their density-of-states mass, with all bands and valleys, is 11.5 mₑ. At the edge's own wavevector, the next band lies 0.46 eV lower. Among the states within 0.1 eV of the edge, that vertical distance falls to about 0.26 eV."]}, "run_times": {"this_property": ["r²SCAN+rVV10 single point with band energies, 5 runs (22 atoms, 48 k-points): from 10 s (bands at 57 k-points) to 20 s (bands at 258 k-points) on 16 vCPUs (AMD EPYC), summing to 85 s.", "BoltzTraP2, band interpolation and Boltzmann transport (22 atoms, 6 bands, 486 irreducible k-points): 5 s on 4 vCPUs (AMD EPYC).", "Together these used 23 vCPU-minutes."]}}